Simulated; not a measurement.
{"formula": "ZrAgSi", "space_group": "P-6m2", "property": "Bader charges", "method": {"name": "r²SCAN, with Bader's analysis of the density", "program": "our DFT code", "known_error": "In our tests on over 100 crystals, our DFT code's and VASP's mean charges of an element differed by 0.01 e in the median, and by about 0.3 e at most, in perchlorates, where our DFT code's match a calculation with all the electrons."}, "notes": ["A Bader charge is not an oxidation state: in a salt it's usually smaller, and in an alloy it also counts how the atoms share the space.", "Our own script averages the atoms' charges, and gives any maximum of the density on a bond between two like atoms of a non-metal or metalloid to those atoms.", "Electrons between the atoms, as in an electride, count as an atom's unless the density has a maximum there."], "caution": "The crystal's structure or ground state is in some doubt; see the notes after the results.", "structure": {"cell": {"a": 4.332, "c": 3.23}, "sites": [["Zr", "1a", 0, 0, 0], ["Ag", "1d", "1/3", "2/3", 0.5], ["Si", "1f", "2/3", "1/3", 0.5]], "relaxed_in": "r²SCAN", "starting_structure": "a guess, made by putting other elements into a known structure and scaling its cell"}, "values": {"mean_charges_e": {"Zr": 1.46, "Ag": -0.85, "Si": -0.61}, "mean_basin_volumes_Å3": {"Zr": 14.8, "Ag": 19.2, "Si": 18.5}}, "ground_state": {"method": "r²SCAN", "program": "our DFT code", "energy_above_hull_meV_per_atom": 314, "magnetic_order": "none"}, "notes_on_the_results": {"notes": ["The remaining notes are on the crystal's structure and ground state.", "The crystal's relaxation moved far from the starting structure.", "Another structure of this formula, one built by analogy with a form of ZrCuSi, in space group Pnma, lies 140 meV per atom below the crystal."]}, "run_times": {"this_property": ["Our DFT code, r²SCAN single point with Bader charges (3 atoms, 4,725 k-points): 15 s on 4 vCPUs (AMD EPYC)."]}}